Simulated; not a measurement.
{"series": "Adsorption of the fluoromethanes on Ir(111), with a quarter layer of O in fcc hollows (2×2)", "what_changes": "the number of F", "about": "These values are gathered from the members' own records, and the series may have further members that aren't given here. A pair of members is compared in the methods that have both. The methods disagree on it if two put it in opposite orders, each by more than any stated margin, and it's otherwise too close to tell if one is within that margin. Signs are counted likewise. A percentage is null where the mean size is within the margin. Agreement between methods doesn't show that they're right.", "quantities": [{"quantity": "adsorption energy, in eV", "methods_and_checks": ["Plane-wave PAW DFT, with one adsorbate in a periodic slab's cell. A learned potential proposed the poses, r²SCAN+rVV10 relaxed the best, and the other functionals took its lowest structure, which they relaxed again on metals and left as it was elsewhere, so another form may be lower in them. Each value is for the lowest structure found in which the adsorbate stays whole, counted from the clean slab and the free adsorbate, and is negative for binding. A member that reacted in every start, or in effect in its lowest structure, is missing. Reactions weren't searched for and no barrier was calculated, so a member with no remark on a lower product may be only metastable too. Members can also differ in their cell, as each one's coverage shows, and unlike surfaces in their slab's thickness and in how fully they're ended."], "members": [{"member": "CH4", "note": "1.0 per nm²; H partly bonded to the surface's Ir at 2.20 Å; its class is unchecked against measurements", "r²SCAN+rVV10": -0.28, "rev-vdW-DF2": -0.21, "vdW-DF2": -0.18}, {"member": "CH3F", "note": "1.0 per nm²; F partly bonded to the surface's Ir at 2.43 Å; its class is unchecked against measurements", "r²SCAN+rVV10": -0.49, "rev-vdW-DF2": -0.34, "vdW-DF2": -0.33}, {"member": "CH2F2", "note": "1.0 per nm²; F partly bonded to the surface's Ir at 2.62 Å; its class is unchecked against measurements", "r²SCAN+rVV10": -0.4, "rev-vdW-DF2": -0.27, "vdW-DF2": -0.29}, {"member": "CHF3", "note": "1.0 per nm²; no bond to the surface; its class is unchecked against measurements", "r²SCAN+rVV10": -0.35, "rev-vdW-DF2": -0.23, "vdW-DF2": -0.26}, {"member": "CF4", "note": "1.0 per nm²; no bond to the surface; its class is unchecked against measurements", "r²SCAN+rVV10": -0.3, "rev-vdW-DF2": -0.19, "vdW-DF2": -0.21}], "agreement": {"margin": 0.05, "all methods": {"on_each_member's_sign": {"agree": 5, "disagree": 0}, "on_each_pair's_order": {"agree": 5, "disagree": 0, "too_close_to_tell": 5}}, "rev-vdW-DF2 against r²SCAN+rVV10": {"on_each_member's_sign": {"agree": 5, "disagree": 0}, "on_each_pair's_order": {"agree": 6, "disagree": 0, "too_close_to_tell": 4}, "mean_difference": 0.116, "mean_absolute_difference_as_percent_of_the_mean_size": 31.9, "mean_absolute_difference_in_changes_between_members_as_percent_of_their_mean_size": 34.6}, "vdW-DF2 against r²SCAN+rVV10": {"on_each_member's_sign": {"agree": 5, "disagree": 0}, "on_each_pair's_order": {"agree": 6, "disagree": 0, "too_close_to_tell": 4}, "mean_difference": 0.11, "mean_absolute_difference_as_percent_of_the_mean_size": 30.2, "mean_absolute_difference_in_changes_between_members_as_percent_of_their_mean_size": 30.8}}}]}